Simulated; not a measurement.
{"formula": "SrPt2Ga", "space_group": "R-3m", "property": "orbital make-up of the electronic states", "method": {"name": "r²SCAN, with Löwdin's projections of the states", "program": "our DFT code", "known_error": "In our tests on 61 crystals, our DFT code and VASP agreed within 0.05 eV on a centre and 1 point on a share nine times in ten, but another choice of orbitals often changes a share by 10 to 60% of itself, and typically moves a centre by 0.1 eV, or by 0.3 for an early metal's d and 0.7 for a metal's p."}, "notes": ["Our DFT code projects the states on free atoms' orbitals, made orthogonal by Löwdin's method, and our own script averages over energy, so counts and shares are approximate.", "A shell's centre is the mean energy of the middle 80% of its filled states, over all its element's atoms, and its marks are the means around their 10% and 90% points. Its count includes its share of the bonds, so a formally empty shell has one too.", "Energies are from the Fermi level, and states are counted down to −12 eV, or −17 for Ga 4s and Ga 4p. A shell may have gaps between its marks, so its centre is a mean and needn't be a level. Weight in a distant band can pull a mark far out, and the centre too.", "Densities of states are of both spins, and are converged to about 5%, except beside narrow peaks and in dips. Those at the Fermi level are averaged over about 0.1 eV, so beside a steep edge they take in its tail.", "The rest of the states lies in shells that aren't named, such as most elements' outer s, or in no orbital, as between the atoms. Most metals' empty p shells aren't projected on, so their neighbours' counts and shares take in part of that weight.", "The empty d shell of Sr is projected on for the shares, and not for the counts.", "The d shell of Sr is wide enough to take in part of the neighbours' states, so its weight at the Fermi level can be too high.", "These states are calculated without spin–orbit coupling, which would split Pt 5d."], "structure": {"cell": {"a": 5.692, "c": 24.607}, "sites": [["Sr", "3a", 0, 0, 0], ["Sr", "6c", 0, 0, 0.1398], ["Pt", "18h", 0.1671, 0.8329, 0.2535], ["Ga", "3b", 0, 0, 0.5], ["Ga", "6c", 0, 0, 0.3324]], "relaxed_in": "r²SCAN", "starting_structure": "a guess, made by putting other elements into another crystal's structure, and relaxing or resizing it with learned potentials"}, "values": {"filled_shells": {"Pt 5d": {"electrons_per_atom": 9.1, "centre_eV": -3.45, "lower_mark_eV": -5.3, "upper_mark_eV": -1.9}, "Ga 4s": {"electrons_per_atom": 1.3, "centre_eV": -7.04, "lower_mark_eV": -9.4, "upper_mark_eV": -1.6}, "Ga 4p": {"electrons_per_atom": 2.4, "centre_eV": -3.7, "lower_mark_eV": -6.8, "upper_mark_eV": -0.5}}, "states_at_the_fermi_level_per_eV_per_atom": 0.38, "mean_states_per_eV_per_atom_in_ranges_from_the_fermi_level": {"−1.5 to 0 eV": 0.37, "−0.3 to 0 eV": 0.35, "0 to 0.3 eV": 0.38, "0 to 1.5 eV": 0.39}, "shares_at_the_fermi_level_percent": {"Ga 4p": 31, "Pt 5d": 29, "Sr 4d": 19, "Ga 4s": 3, "the rest": 18}, "states_at_the_fermi_level_per_eV_per_atom_of_its_element": {"Sr 4d": 0.28, "Pt 5d": 0.22, "Ga 4s": 0.05, "Ga 4p": 0.48}}, "ground_state": {"method": "r²SCAN", "program": "our DFT code", "energy_above_hull_meV_per_atom": 2, "magnetic_order": "none"}, "notes_on_the_results": {"notes": ["Within 1.5 eV of the Fermi level the density of states, per eV and atom and averaged over about 0.1 eV, is highest (0.54) at −1.10 eV. Within 1.5 eV of the Fermi level it is lowest (0.29) at +0.90 eV."]}, "run_times": {"this_property": ["Our DFT code, r²SCAN single point with density of states, 2 runs (12 atoms, 8×8×8 k-mesh, 14×14×14 k-mesh for the density of states): 39 to 40 s each on 16 vCPUs (AMD EPYC).", "Of these, the runs added for the analysis of the shells (methods run: r²SCAN) used 11 vCPU-minutes.", "Of these, the runs added for the analysis of the Fermi level (methods run: r²SCAN) used 10 vCPU-minutes.", "A calculation may also rest on runs that weren't added for it."]}}